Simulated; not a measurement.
{"formula": "ScNi5Al2", "space_group": "I4/mmm", "property": "Bader charges", "method": {"name": "r²SCAN, with Bader's analysis of the density", "program": "our DFT code", "known_error": "In our tests on over 100 crystals, our DFT code's and VASP's mean charges of an element differed by 0.01 e in the median, and by about 0.3 e at most, in perchlorates, where our DFT code's match a calculation with all the electrons."}, "notes": ["Sites are numbered by element in the order of the structure's list, and are given only where an element's atoms differ by 0.05 e or more.", "A Bader charge is not an oxidation state: in a salt it's usually smaller, and in an alloy it also counts how the atoms share the space.", "Our own script averages the atoms' charges, and gives any maximum of the density on a bond between two like atoms of a non-metal or metalloid to those atoms.", "Electrons between the atoms, as in an electride, count as an atom's unless the density has a maximum there."], "values": {"mean_charges_e": {"Sc": 1.54, "Ni": -1.09, "Al": 1.95}, "charges_of_unlike_sites_e": {"Ni1": -0.44, "Ni2": -1.25}, "mean_basin_volumes_Å3": {"Sc": 9.6, "Ni": 15.4, "Al": 5.3}}, "structure": {"cell": {"a": 3.794, "c": 13.463}, "sites": [["Sc", "2a", 0, 0, 0], ["Ni", "2b", 0, 0, 0.5], ["Ni", "8g", 0, 0.5, 0.1358], ["Al", "4e", 0, 0, 0.2519]], "relaxed_in": "r²SCAN", "starting_structure": "a guess, made by putting other elements into a structure that a learned potential had relaxed, and scaling its cell"}, "ground_state": {"method": "r²SCAN", "program": "our DFT code", "energy_above_hull_meV_per_atom": 21, "magnetic_order": "none"}, "run_times": {"this_property": ["Our DFT code, r²SCAN single point with Bader charges (8 atoms, 972 k-points): 29 s on 4 vCPUs (AMD EPYC)."]}}